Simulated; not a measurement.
{"material": "I-42d MgSiAs₂(100) on Fm-3m K₂PdCl₆(111)", "family": "junctions of semiconductors and insulators", "design": {"substrate": "K2PdCl6", "film": "MgSiAs2", "fit": 1}, "method": "One abrupt interface between two stoichiometric slabs in vacuum, at 0 K, with the film strained to the substrate. Indices are on the axes of each space group's standard setting. Each crystal was relaxed beforehand in r²SCAN+rVV10 in VASP. The learned potential PET-MAD ranked its faces and endings, and with D3 chose the arrangement, and but for magnetic metals and some other magnets set the film's thinning and inner displacements and each slab's far face, which DFT holds as they are. r²SCAN+rVV10 in our DFT code (PAW, 480 eV, dipole correction) relaxed up to 6 Å on each side of the interface, and the same atoms of each slab alone, for up to three pairs of endings. The values are those of the pair with the highest work of separation less the cost of its two cuts, which is the potential's less what the bare slabs gain in DFT. Band edges are those of the unstrained bulk crystals in HSE06, plus any spin–orbit shift from r²SCAN in VASP, lined up by the atoms' potentials in each slab's middle, and followed to the interface along any field there.", "check_against_measurements": {"summary": "The valence offsets were compared with published measurements on 103 pairs, whatever face was measured, and the conduction offsets on 40, many of them derived from measured gaps. They were 0.91 and 0.93 eV off (root mean square). Half of the valence offsets were within 0.38 eV, but 19 missed by over 1 eV, and the worst by 3.9 eV. Sorted afterwards, those with a face that is said to be made neutral by a partly filled plane, or with a warning of a field, did no better than predicting no change, and those with a gap of over 6 eV were about 1.2 eV off. The work and the dipole are unchecked. About a fifth of the library was added after this comparison: most of its magnets, ordered alloys and semimetals, every crystal of over 24 atoms, and those with Pr, Nd or a noble gas.", "properties": {"valence offset": {"bar": "missed, with a mean error in a change of 0.92 eV, against a bar of 0.35 and 1.76 for predicting no change", "least_change_taken_as_resolved": "0.95 eV"}, "conduction offset": {"bar": "missed, with a mean error in a change of 0.70 eV, against a bar of 0.35 and 1.42 for predicting no change", "least_change_taken_as_resolved": "0.95 eV"}}}, "warnings": ["Nothing tests how far the two crystals would react in time, or whether this interface could be grown. Other faces, endings or oxygen contents can give very different values."], "caution": "Some of these results are doubtful; see the notes after them.", "substrate": {"formula": "K2PdCl6", "space_group": "Fm-3m", "lattice_lengths_A": [9.62, 9.62, 9.62], "face": "(111)", "cells_in_the_ending": 1, "outer_planes_before_relaxing": "KCl₃, Pd at 1.4 Å, KCl₃ at 2.7 Å", "on_the_relaxed_bare_face": "each element's outermost atom lies at a depth of 0.0 Å for Cl, 0.2 Å for K and 1.3 Å for Pd", "hse06_gap_eV": 2.14, "r2scan_rvv10_gap_without_spin_orbit_coupling_eV": 1.23, "spin_orbit_coupling_included": true, "bare_ionisation_energy_eV": 7.7, "bare_electron_affinity_eV": 5.56}, "film": {"formula": "MgSiAs2", "space_group": "I-42d", "lattice_lengths_A": [5.901, 5.901, 10.67], "face": "(100)", "cells_in_the_ending": 1, "outer_planes_before_relaxing": "MgSi, As₃ at 1.4 Å, As at 1.7 Å, Mg₂Si₂ at 3.0 Å (the cut goes through a plane of Mg₂Si₂, and leaves it partly filled, with MgSi)", "on_the_relaxed_bare_face": "each element's outermost atom lies at a depth of 0.0 Å for Si, 0.7 Å for Mg and 1.0 Å for As", "note": "The lattice lengths are the unstrained crystal's, and the bare levels the strained film's.", "hse06_gap_eV": 1.76, "r2scan_rvv10_gap_without_spin_orbit_coupling_eV": 1.47, "spin_orbit_coupling_included": true, "bare_ionisation_energy_eV": 5.08, "bare_electron_affinity_eV": 3.32}, "fit": "2 cells of MgSiAs₂(100) on 3 of K₂PdCl₆(111), with [01-1] along [1-21], in 120.2 Å² and 236 atoms; the film is strained by −0.2% and −4.4% in the plane and +2.3% along its normal", "values": {"valence_offset_eV": 1.56, "conduction_offset_eV": 1.18, "work_of_separation_J_per_m2": 1.12, "shortest_distance_across_A": 2.1, "interface_dipole_eV": -1.05, "alignment": "staggered (type II), with the lower conduction edge in K₂PdCl₆ and the higher valence edge in MgSiAs₂"}, "standard_errors": {"valence_offset_eV": 0.2, "conduction_offset_eV": 0.2, "interface_dipole_eV": 0.2}, "definitions": {"valence_offset_eV": "The film's valence edge less the substrate's.", "conduction_offset_eV": "The film's conduction edge less the substrate's.", "work_of_separation_J_per_m2": "The energy to part the interface into two relaxed slabs, with the film still strained.", "shortest_distance_across_A": "The shortest distance between an atom of the substrate and one of the film.", "interface_dipole_eV": "How far joining raises the film's levels against the substrate's, from where a common vacuum level puts them.", "standard_errors": "Rough allowances for tied endings, a field in a slab, charge in r²SCAN's bands or a semimetal's gap on the k-mesh. They aren't statistical, and leave out the method's own error."}, "search": ["the learned potential PET-MAD, with D3's dispersion, relaxed 32 placings of 2 pairs of endings, and has a work of separation of 1.17 J/m² for this one", "K₂PdCl₆ ends, before relaxing and in one cell of its face, in KCl₃, Pd at 1.4 Å, KCl₃ at 2.7 Å", "MgSiAs₂ ends, before relaxing and in one cell of its face, in MgSi, As₃ at 1.4 Å, As at 1.7 Å, Mg₂Si₂ at 3.0 Å (the cut goes through a plane of Mg₂Si₂, and leaves it partly filled, with MgSi)"], "other_endings": [], "bonding": "shortest distance across 2.10 Å (Si–Cl, the film's atom first); contacts within 1.17 times their covalent radii and 0.7 Å of both atoms' shortest: Si–Cl 2.5 per nm² at 2.10–2.24 Å, Mg–Cl 5.0 per nm² at 2.39–2.54 Å, As–K 0.8 per nm² at 3.50 Å", "structure": {"cell_A": [[0.0, 11.782, 0.0], [-10.204, -5.891, 0.0], [0.0, 0.0, 60.48]], "symbols": "K Cl Cl Cl Pd Cl Cl Cl K K Cl Cl Cl Pd Cl Cl Cl K K Cl Cl Cl Pd Cl Cl Cl K K Cl Cl Cl Pd Cl Cl Cl K K Cl Cl Cl Pd Cl Cl Cl K K Cl Cl Cl Pd Cl Cl Cl K K Cl Cl Cl Pd Cl Cl Cl K K Cl Cl Cl Pd Cl Cl Cl K K Cl Cl Cl Pd Cl Cl Cl K K Cl Cl Cl Pd Cl Cl Cl K K Cl Cl Cl Pd Cl Cl Cl K K Cl Cl Cl Pd Cl Cl Cl K Mg Si As As As As Mg Mg Si Si As As As As Mg Mg Si Si As As As As Mg Mg Si Si As As As As Mg Mg Si Si As As As As Mg Mg Si Si As As As As Mg Mg Si Si As As As As Mg Mg Si Si As As As As Mg Si Mg Si As As As As Mg Mg Si Si As As As As Mg Mg Si Si As As As As Mg Mg Si Si As As As As Mg Mg Si Si As As As As Mg Mg Si Si As As As As Mg Mg Si Si As As As As Mg Mg Si Si As As As As Mg Si", "substrate_atoms": 108, "positions_from_the_learned_potential_A": [[-6.8, 3.92, 7.46], [-1.65, 0.95, 7.25], [-3.4, 3.99, 7.25], [-5.15, 0.95, 7.25], [-10.2, 5.89, 8.58], [-8.57, 4.95, 9.95], [-6.8, 1.88, 9.94], [-5.02, 4.95, 9.94], [-3.4, 1.96, 10.03], [-10.2, 5.89, 12.81], [-5.04, 2.91, 12.86], [-3.4, 0.07, 12.86], [-1.76, 2.91, 12.86], [-3.4, 1.96, 14.2], [-1.76, 1.02, 15.54], [-3.4, 3.86, 15.54], [-5.04, 1.02, 15.54], [-6.8, 3.93, 15.59], [-3.4, 1.96, 18.36], [-8.44, 4.88, 18.41], [-6.8, 2.03, 18.41], [-5.16, 4.88, 18.41], [-6.8, 3.93, 19.75], [-5.16, 2.98, 21.09], [-6.8, 5.82, 21.09], [-8.44, 2.98, 21.09], [-10.2, 5.89, 21.14], [-6.78, 4.08, 23.67], [-1.81, 0.84, 24.13], [-3.34, 3.96, 24.89], [-5.07, 1.01, 24.48], [-6.84, -0.05, 25.47], [-8.7, 5.07, 27.06], [-6.62, 2.35, 27.93], [-4.58, 5.61, 27.85], [-3.5, 1.8, 26.95], [-10.2, -1.97, 7.46], [-5.05, 6.84, 7.25], [-6.8, -1.91, 7.25], [-8.55, 6.84, 7.25], [-3.39, 5.89, 8.58], [-1.77, 4.95, 9.95], [-10.2, -4.01, 9.94], [-8.43, -0.95, 9.94], [-6.8, 7.85, 10.03], [-3.4, 5.89, 12.81], [-8.44, -2.98, 12.86], [-6.8, 5.96, 12.86], [-5.16, 8.8, 12.86], [-6.8, -3.93, 14.2], [-5.16, 6.91, 15.54], [-6.8, -2.03, 15.54], [-8.44, 6.91, 15.54], [-0.0, 3.93, 15.59], [-6.8, -3.93, 18.36], [-1.64, 4.88, 18.41], [-0.0, 2.03, 18.41], [-8.56, -1.02, 18.41], [-0.0, 3.93, 19.75], [-8.56, -2.91, 21.09], [0.0, 5.82, 21.09], [-1.64, 2.98, 21.09], [-3.4, 5.89, 21.14], [-10.12, -2.07, 23.71], [-5.16, 6.75, 24.26], [-6.71, -1.92, 23.83], [-8.51, 6.85, 23.9], [-0.1, 0.05, 25.43], [-1.36, 5.14, 28.01], [-0.22, 2.03, 26.77], [-8.69, -0.96, 26.52], [-7.06, -3.74, 26.24], [-3.4, 9.81, 7.46], [-8.45, 0.95, 7.25], [-10.2, 3.99, 7.25], [-1.75, 6.84, 7.25], [-6.8, -0.0, 8.58], [-5.17, -0.94, 9.95], [-3.4, 7.77, 9.94], [-1.62, 10.84, 9.94], [-10.2, 1.96, 10.03], [-6.8, -0.0, 12.81], [-1.64, 8.8, 12.86], [0.0, 5.96, 12.86], [-8.56, 2.91, 12.86], [-0.0, 7.85, 14.2], [-8.56, 1.02, 15.54], [-10.2, 3.86, 15.54], [-1.64, 6.91, 15.54], [-3.4, 9.82, 15.59], [-0.0, 7.85, 18.36], [-5.04, -1.02, 18.41], [-3.4, 7.92, 18.41], [-1.76, 10.77, 18.41], [-3.4, 9.82, 19.75], [-1.76, 8.87, 21.09], [-3.4, -0.07, 21.09], [-5.04, -2.91, 21.09], [-6.8, -0.0, 21.14], [-3.49, -2.0, 23.68], [-8.22, 1.21, 24.12], [-0.16, 9.86, 24.26], [-1.62, 6.53, 24.13], [-3.23, 6.06, 25.74], [-5.46, -1.13, 27.2], [-2.96, 8.24, 26.58], [-1.99, -0.72, 27.77], [-10.07, 1.82, 26.44], [-6.23, 6.58, 51.82], [-4.11, 0.22, 53.23], [-10.14, -1.12, 51.87], [-2.6, 1.21, 51.62], [-3.91, 5.72, 51.78], [-8.74, 6.58, 51.49], [-1.42, 3.25, 50.27], [-5.1, 3.97, 50.21], [-3.91, 7.46, 50.23], [-2.8, -0.56, 50.03], [-0.76, 10.82, 48.91], [-2.18, 7.06, 48.67], [-9.62, -3.03, 48.58], [-3.3, 3.47, 48.42], [-6.51, 6.06, 47.13], [-0.12, 0.89, 47.14], [-3.95, 1.63, 47.13], [-2.68, 5.32, 47.13], [-0.77, 4.95, 45.85], [-2.22, 1.16, 45.62], [-4.41, 5.79, 45.62], [-8.42, 6.42, 45.4], [-1.41, 3.11, 44.12], [-5.23, 3.84, 44.12], [-3.95, 7.53, 44.11], [-2.68, -0.57, 44.11], [-0.77, 10.84, 42.83], [-2.22, 7.05, 42.6], [-9.51, -3.04, 42.6], [-3.32, 3.48, 42.38], [-6.51, 6.06, 41.1], [-0.12, 0.89, 41.1], [-3.95, 1.63, 41.1], [-2.68, 5.32, 41.09], [-0.77, 4.95, 39.81], [-2.22, 1.16, 39.59], [-4.41, 5.79, 39.58], [-8.42, 6.42, 39.36], [-1.41, 3.11, 38.08], [-5.23, 3.84, 38.08], [-3.95, 7.53, 38.08], [-2.68, -0.57, 38.08], [-0.77, 10.84, 36.79], [-2.22, 7.05, 36.57], [-9.51, -3.04, 36.57], [-3.32, 3.48, 36.34], [-6.51, 6.06, 35.06], [-0.12, 0.89, 35.06], [-3.95, 1.63, 35.06], [-2.68, 5.32, 35.06], [-0.77, 4.99, 33.73], [-2.29, 1.16, 33.53], [-4.43, 5.8, 33.54], [-8.31, 6.47, 33.47], [-1.56, 3.14, 31.96], [-5.15, 3.85, 31.95], [-3.98, 7.59, 32.07], [-2.8, -0.64, 32.08], [-0.59, 11.3, 30.93], [-2.42, 7.36, 30.33], [-9.83, -3.92, 30.6], [-3.41, 3.2, 30.18], [-10.17, -5.5, 28.48], [-2.99, 5.26, 29.34], [-1.13, 9.52, 51.82], [-9.22, -2.73, 53.23], [-5.04, 1.83, 51.87], [-7.7, -1.74, 51.62], [-9.01, 2.77, 51.78], [-3.63, 9.52, 51.49], [-6.52, 0.31, 50.27], [-0.0, 6.91, 50.21], [-9.01, 4.52, 50.23], [-7.9, -3.51, 50.03], [-5.87, 7.87, 48.91], [-7.28, 4.11, 48.67], [-4.52, -0.08, 48.58], [-8.4, 0.52, 48.42], [-1.41, 9.0, 47.13], [-5.23, -2.05, 47.14], [-9.05, -1.31, 47.13], [-7.79, 2.37, 47.13], [-5.87, 2.0, 45.85], [-7.32, -1.79, 45.62], [-9.51, 2.85, 45.62], [-3.32, 9.37, 45.4], [-6.51, 0.17, 44.12], [-0.12, 6.78, 44.12], [-9.05, 4.58, 44.11], [-7.79, -3.52, 44.11], [-5.87, 7.89, 42.83], [-7.32, 4.1, 42.6], [-4.41, -0.1, 42.6], [-8.42, 0.53, 42.38], [-1.41, 9.0, 41.1], [-5.23, -2.05, 41.1], [-9.05, -1.31, 41.1], [-7.79, 2.37, 41.09], [-5.87, 2.0, 39.81], [-7.32, -1.79, 39.59], [-9.51, 2.85, 39.58], [-3.32, 9.37, 39.36], [-6.51, 0.17, 38.08], [-0.12, 6.78, 38.08], [-9.05, 4.58, 38.08], [-7.79, -3.52, 38.08], [-5.87, 7.89, 36.79], [-7.32, 4.1, 36.57], [-4.41, -0.1, 36.57], [-8.42, 0.53, 36.34], [-1.41, 9.0, 35.06], [-5.23, -2.05, 35.06], [-9.05, -1.31, 35.06], [-7.79, 2.37, 35.06], [-5.87, 2.0, 33.74], [-7.41, -1.78, 33.49], [-9.53, 2.84, 33.56], [-3.23, 9.31, 33.44], [-6.69, 0.19, 31.95], [-0.23, 6.89, 31.88], [-8.95, 4.65, 32.21], [-7.87, -3.57, 31.99], [-5.75, 8.41, 30.7], [-7.33, 4.5, 30.51], [-4.7, -0.91, 30.59], [-8.59, 0.42, 30.1], [-3.69, 9.53, 28.49], [-7.63, 2.36, 29.76]], "relaxed_positions_A": [[-6.8, 3.92, 7.46], [-1.65, 0.95, 7.25], [-3.4, 3.99, 7.25], [-5.15, 0.95, 7.25], [-10.2, 5.89, 8.58], [-8.57, 4.95, 9.95], [-6.8, 1.88, 9.94], [-5.02, 4.95, 9.94], [-3.4, 1.96, 10.03], [-10.2, 5.89, 12.81], [-5.04, 2.91, 12.86], [-3.4, 0.07, 12.86], [-1.76, 2.91, 12.86], [-3.4, 1.96, 14.2], [-1.76, 1.02, 15.54], [-3.4, 3.86, 15.54], [-5.04, 1.02, 15.54], [-6.8, 3.93, 15.59], [-3.4, 1.96, 18.36], [-8.44, 4.88, 18.41], [-6.8, 2.03, 18.41], [-5.16, 4.88, 18.41], [-6.8, 3.93, 19.75], [-5.16, 2.98, 21.09], [-6.8, 5.82, 21.09], [-8.44, 2.98, 21.09], [-10.2, 5.89, 21.14], [-6.75, 4.08, 23.72], [-1.76, 0.85, 24.07], [-3.38, 3.96, 24.86], [-5.03, 0.97, 24.47], [-6.82, -0.06, 25.46], [-8.71, 5.01, 26.97], [-6.62, 2.33, 27.87], [-4.51, 5.59, 27.74], [-3.51, 1.8, 26.96], [-10.2, -1.97, 7.46], [-5.05, 6.84, 7.25], [-6.8, -1.91, 7.25], [-8.55, 6.84, 7.25], [-3.39, 5.89, 8.58], [-1.77, 4.95, 9.95], [-10.2, -4.01, 9.94], [-8.43, -0.95, 9.94], [-6.8, 7.85, 10.03], [-3.4, 5.89, 12.81], [-8.44, -2.98, 12.86], [-6.8, 5.96, 12.86], [-5.16, 8.8, 12.86], [-6.8, -3.93, 14.2], [-5.16, 6.91, 15.54], [-6.8, -2.03, 15.54], [-8.44, 6.91, 15.54], [0.0, 3.93, 15.59], [-6.8, -3.93, 18.36], [-1.64, 4.88, 18.41], [0.0, 2.03, 18.41], [-8.56, -1.02, 18.41], [0.0, 3.93, 19.75], [-8.56, -2.91, 21.09], [0.0, 5.82, 21.09], [-1.64, 2.98, 21.09], [-3.4, 5.89, 21.14], [-10.1, -2.1, 23.74], [-5.13, 6.79, 24.19], [-6.74, -1.92, 23.77], [-8.48, 6.83, 23.84], [-0.1, 0.01, 25.38], [-1.3, 5.1, 28.02], [-0.18, 1.97, 26.74], [-8.68, -0.99, 26.48], [-7.05, -3.74, 26.21], [-3.4, 9.81, 7.46], [-8.45, 0.95, 7.25], [-10.2, 3.99, 7.25], [-1.75, 6.84, 7.25], [-6.8, -0.0, 8.58], [-5.17, -0.94, 9.95], [-3.4, 7.77, 9.94], [-1.62, 10.84, 9.94], [-10.2, 1.96, 10.03], [-6.8, 0.0, 12.81], [-1.64, 8.8, 12.86], [0.0, 5.96, 12.86], [-8.56, 2.91, 12.86], [0.0, 7.85, 14.2], [-8.56, 1.02, 15.54], [-10.2, 3.86, 15.54], [-1.64, 6.91, 15.54], [-3.4, 9.82, 15.59], [0.0, 7.85, 18.36], [-5.04, -1.02, 18.41], [-3.4, 7.92, 18.41], [-1.76, 10.77, 18.41], [-3.4, 9.82, 19.75], [-1.76, 8.87, 21.09], [-3.4, -0.07, 21.09], [-5.04, -2.91, 21.09], [-6.8, 0.0, 21.14], [-3.53, -1.99, 23.73], [-8.19, 1.23, 24.12], [-0.18, 9.83, 24.21], [-1.6, 6.51, 24.11], [-3.2, 6.07, 25.71], [-5.44, -1.17, 27.15], [-2.9, 8.25, 26.53], [-2.01, -0.73, 27.76], [-10.0, 1.83, 26.5], [-6.26, 6.6, 51.81], [-4.14, 0.24, 53.22], [-10.17, -1.1, 51.86], [-2.63, 1.23, 51.61], [-3.93, 5.74, 51.77], [-8.76, 6.6, 51.48], [-1.44, 3.28, 50.26], [-5.13, 3.99, 50.2], [-3.94, 7.48, 50.22], [-2.82, -0.54, 50.02], [-0.79, 10.84, 48.9], [-2.21, 7.08, 48.66], [-9.65, -3.01, 48.57], [-3.32, 3.49, 48.41], [-6.53, 6.08, 47.13], [-0.15, 0.91, 47.13], [-3.97, 1.66, 47.12], [-2.71, 5.34, 47.12], [-0.79, 4.97, 45.84], [-2.25, 1.18, 45.61], [-4.43, 5.82, 45.61], [-8.44, 6.44, 45.39], [-1.43, 3.13, 44.11], [-5.25, 3.86, 44.11], [-3.97, 7.55, 44.1], [-2.71, -0.55, 44.1], [-0.79, 10.86, 42.82], [-2.25, 7.07, 42.6], [-9.54, -3.02, 42.59], [-3.34, 3.5, 42.37], [-6.53, 6.08, 41.09], [-0.15, 0.91, 41.09], [-3.97, 1.66, 41.09], [-2.71, 5.34, 41.08], [-0.79, 4.97, 39.8], [-2.25, 1.18, 39.58], [-4.43, 5.82, 39.58], [-8.44, 6.44, 39.35], [-1.43, 3.13, 38.07], [-5.25, 3.86, 38.07], [-3.97, 7.55, 38.07], [-2.71, -0.55, 38.07], [-0.79, 10.86, 36.79], [-2.25, 7.07, 36.56], [-9.54, -3.02, 36.56], [-3.34, 3.5, 36.33], [-6.53, 6.08, 35.05], [-0.15, 0.91, 35.05], [-3.97, 1.66, 35.05], [-2.71, 5.34, 35.05], [-0.79, 5.01, 33.72], [-2.32, 1.18, 33.52], [-4.45, 5.81, 33.51], [-8.34, 6.48, 33.45], [-1.59, 3.17, 31.98], [-5.19, 3.86, 31.94], [-3.99, 7.6, 32.05], [-2.84, -0.63, 32.09], [-0.61, 11.35, 30.94], [-2.44, 7.36, 30.3], [-9.87, -3.91, 30.59], [-3.43, 3.23, 30.16], [-10.15, -5.59, 28.47], [-2.95, 5.27, 29.31], [-1.16, 9.54, 51.81], [-9.24, -2.7, 53.22], [-5.06, 1.85, 51.86], [-7.73, -1.72, 51.61], [-9.03, 2.79, 51.77], [-3.66, 9.54, 51.48], [-6.54, 0.33, 50.26], [-0.03, 6.93, 50.2], [-9.04, 4.54, 50.22], [-7.93, -3.49, 50.02], [-5.89, 7.89, 48.9], [-7.31, 4.13, 48.66], [-4.55, -0.06, 48.57], [-8.42, 0.55, 48.41], [-1.43, 9.02, 47.13], [-5.25, -2.03, 47.13], [-9.08, -1.29, 47.12], [-7.81, 2.39, 47.12], [-5.89, 2.02, 45.84], [-7.35, -1.77, 45.61], [-9.54, 2.87, 45.61], [-3.34, 9.39, 45.39], [-6.53, 0.19, 44.11], [-0.15, 6.8, 44.11], [-9.08, 4.6, 44.1], [-7.81, -3.5, 44.1], [-5.89, 7.91, 42.82], [-7.35, 4.12, 42.6], [-4.43, -0.08, 42.59], [-8.44, 0.55, 42.37], [-1.43, 9.02, 41.09], [-5.25, -2.03, 41.09], [-9.08, -1.29, 41.09], [-7.81, 2.39, 41.08], [-5.89, 2.02, 39.8], [-7.35, -1.77, 39.58], [-9.54, 2.87, 39.58], [-3.34, 9.39, 39.35], [-6.53, 0.19, 38.07], [-0.15, 6.8, 38.07], [-9.08, 4.6, 38.07], [-7.81, -3.5, 38.07], [-5.89, 7.91, 36.79], [-7.35, 4.12, 36.56], [-4.43, -0.08, 36.56], [-8.44, 0.55, 36.33], [-1.43, 9.02, 35.05], [-5.25, -2.03, 35.05], [-9.08, -1.29, 35.05], [-7.81, 2.39, 35.05], [-5.9, 2.02, 33.73], [-7.43, -1.75, 33.47], [-9.55, 2.85, 33.53], [-3.26, 9.31, 33.42], [-6.73, 0.23, 31.93], [-0.22, 6.89, 31.86], [-8.95, 4.66, 32.19], [-7.92, -3.55, 32.0], [-5.78, 8.45, 30.71], [-7.36, 4.49, 30.46], [-4.73, -0.93, 30.57], [-8.62, 0.41, 30.04], [-3.65, 9.45, 28.53], [-7.67, 2.36, 29.7]], "largest_force_eV_per_A": 0.014}, "notes_on_the_results": {"known_limit": "Our DFT code often warns that a k-mesh, which is shifted off Γ, lacks the crystal's symmetry. For 107 bulk crystals with that warning, the HSE06 gaps were within 0.1 eV of VASP's. Its effect on the slabs is untested. ", "warnings": ["MgSiAs₂'s bare levels, and so the dipole, are those of its partly filled plane, and may be far from a real surface's. So may the line-up, where the crystals hardly bond.", "In r²SCAN's narrower gaps the two crystals' bands overlap, so charge that passes between them may make the offsets too small.", "The joined cell has rearranged, moving an atom of Cl in K₂PdCl₆ by 1.5 Å and an atom of Mg in MgSiAs₂ by 1.7 Å, and another search could end elsewhere.", "The crystals have begun to react or mix, and the values include that. These atoms have lost at least half of their shortest bonds to their own crystal, and are bonded to the other: 2 Cl of K₂PdCl₆ (from Pd to Si) and 1 Cl of K₂PdCl₆ (from Pd to Mg).", "Alone, the slab of MgSiAs₂ has rearranged, moving an atom of Mg by 1.9 Å. Its bare levels are that slab's, and the work is measured against it."]}, "run_times": ["structure search with the learned potential PET-MAD and D3 (236 atoms): 624 s on 16 vCPUs (AMD EPYC).", "r²SCAN+rVV10 potentials and edges of a bulk crystal in our DFT code, 2 runs (8 to 9 atoms): 6 to 14 s each on 16 vCPUs (AMD EPYC, Intel Xeon).", "HSE06 band edges of a bulk crystal in our DFT code, 2 runs (8 to 9 atoms): 10 to 16 s each on 16 vCPUs (AMD EPYC).", "r²SCAN+rVV10 relaxation of a slab in our DFT code, 3 runs (108 to 236 atoms): 69 to 1,210 s each on 16 vCPUs (Intel Xeon).", "r²SCAN+rVV10 single point of a slab in our DFT code, 3 runs (108 to 236 atoms): 51 to 558 s each on 16 vCPUs (Intel Xeon)."]}